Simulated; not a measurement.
{"material": "Pm-3m TbHg(111) on 6H SiC(0001)B", "family": "metals on semiconductors and insulators", "design": {"substrate": "SiC 6H", "film": "TbHg", "fit": 1}, "method": "One abrupt interface between two stoichiometric slabs in vacuum, at 0 K, with the film strained to the substrate. Indices are on the axes of each space group's standard setting. Each crystal was relaxed beforehand in r²SCAN+rVV10 in VASP. The learned potential PET-MAD ranked its faces and endings, and with D3 chose the arrangement, and but for magnetic metals and some other magnets set the film's thinning and inner displacements and each slab's far face, which DFT holds as they are. r²SCAN+rVV10 in our DFT code (PAW, 480 eV, dipole correction) relaxed up to 6 Å on each side of the interface, and the same atoms of each slab alone, for up to three pairs of endings. The values are those of the pair whose joined cell has the lowest energy in that DFT, once their unlike far faces are allowed for. The joined cells have the same atoms, and what one far face costs more than another is taken from single points of the same method, on slabs as wide as one repeat of the ending, which have those far faces, as the potential relaxed them, under the same top. Band edges are those of the unstrained bulk crystals in HSE06, plus any spin–orbit shift, lined up by the atoms' potentials in each slab's middle, and followed to the interface along any field there.", "check_against_measurements": {"summary": "The barriers were compared with published measurements on 249 pairs, whatever face was measured and with a pair's two barriers related by its measured gap, and were 0.45 eV off for electrons and 0.53 for holes (root mean square), with the largest misses on wide gaps. Their differences between two substrates under one metal beat predicting none, though for electrons only narrowly without the gaps of over 5 eV, but those between two metals on one substrate didn't: they were 0.44 eV off against 0.38, though 70% of those measured at 0.2 eV or more had the right sign. The works were compared with those of 62 pairs, mostly from liquid drops on ceramics or glass and then raised by 28% (the median by which the solid metals' calculated surface energies exceed their liquids' measured surface tensions), and were 0.76 J/m² too high on average, most of all on nitrides, SiC and diamond, and their differences were worse than predicting none (1.04 against 0.54 J/m²). The dipole is unchecked. Where two metals' barriers were calculated to differ by 0.65 eV or more, the measured difference was typically a third of that, so a ranking of metals is the calculation's, and may not hold in real contacts. The 25 electron barriers that were calculated at 0.6 eV or less, with 1.5 eV or more for holes, were 0.5 eV too low on average. About a fifth of the library was added after this comparison: most of its magnets, ordered alloys and semimetals, every crystal of over 24 atoms, and those with Pr, Nd or a noble gas. Eleven electron barriers with those metals, seven of them Cr's, were then 0.77 eV off, or 0.43 without Cr on BN, which was 2.2 eV too low. Three more were stopped unfinished.", "properties": {"electron barrier": {"bar": "missed, with an error in a change of substrate of 0.63 eV, against a bar of 0.40 and 1.31 for predicting no change", "least_change_taken_as_resolved": "0.65 eV"}, "hole barrier": {"bar": "missed, with an error in a change of substrate of 0.80 eV, against a bar of 0.40 and 1.71 for predicting no change", "least_change_taken_as_resolved": "0.8 eV"}}, "failed": {"a barrier's change between two metals on one substrate": "an error of 0.44 eV, against a bar of 0.40 and 0.38 for predicting no change", "work of separation": "an error in a change of 1.04 J/m², against a bar of 0.45 and 0.54 for predicting no change"}}, "known_limit": "Against measurements of liquid metals on crystals with a gap, this method's works of separation did worse than predicting no change. They are those of ideal, clean faces, and can be many times the measured ones, above all on diamond, SiC and nitrides. Where our DFT code holds a lanthanide's 4f shell in the core, it uses pslibrary's PAW files with an added f projector. That projector was set by agreement with VASP, so a repeat in VASP isn't wholly independent.", "warnings": ["The 4f electrons of Tb are held in the core, as for a trivalent atom, by pslibrary's PAW files with an added f projector that was set by agreement with VASP.", "Nothing tests how far the two crystals would react in time, or whether this interface could be grown. Other faces, endings or oxygen contents can give very different values."], "caution": "Some of these results are doubtful; see the notes after them.", "substrate": {"formula": "SiC", "space_group": "P6_3mc (6H)", "lattice_lengths_A": [3.074, 3.074, 15.086], "face": "(0001)B", "cells_in_the_ending": 4, "outer_planes_before_relaxing": "Si, C₄ at 1.9 Å, Si₄ at 2.5 Å", "on_the_relaxed_bare_face": "each element's outermost atom lies at a depth of 0.0 Å for Si and 0.9 Å for C", "hse06_gap_eV": 2.91, "r2scan_rvv10_gap_without_spin_orbit_coupling_eV": 2.36, "spin_orbit_coupling_included": false, "bare_ionisation_energy_eV": 5.78, "bare_electron_affinity_eV": 2.86}, "film": {"formula": "TbHg", "space_group": "Pm-3m", "lattice_lengths_A": [3.695, 3.695, 3.695], "face": "(111)", "cells_in_the_ending": 1, "outer_planes_before_relaxing": "Tb, Hg at 1.1 Å, Tb at 2.1 Å", "on_the_relaxed_bare_face": "each element's outermost atom lies at a depth of 0.0 Å for Tb and 0.7 Å for Hg", "note": "The lattice lengths are the unstrained crystal's, and the bare levels the strained film's.", "bare_work_function_eV": 2.82}, "fit": "4 cells of TbHg(111) on 12 of SiC(0001)B, with [1-10] along [1-100], in 98.2 Å² and 264 atoms; the film is strained by +1.9% and +1.9% in the plane and −1.0% along its normal", "values": {"electron_barrier_eV": 1.71, "hole_barrier_eV": 1.2, "work_of_separation_J_per_m2": 3.14, "shortest_distance_across_A": 2.38, "interface_dipole_eV": -1.76}, "standard_errors": {"work_of_separation_J_per_m2": 0.01, "electron_barrier_eV": 0.09, "hole_barrier_eV": 0.09, "interface_dipole_eV": 0.09}, "definitions": {"electron_barrier_eV": "The substrate's conduction edge less the Fermi level.", "hole_barrier_eV": "The Fermi level less the substrate's valence edge.", "work_of_separation_J_per_m2": "The energy to part the interface into two relaxed slabs, with the film still strained.", "shortest_distance_across_A": "The shortest distance between an atom of the substrate and one of the film.", "interface_dipole_eV": "How far joining raises the film's levels against the substrate's, from where a common vacuum level puts them.", "standard_errors": "Rough allowances for tied endings, a field in a slab, charge in r²SCAN's bands or a semimetal's gap on the k-mesh. They aren't statistical, and leave out the method's own error."}, "search": ["the learned potential PET-MAD, with D3's dispersion, relaxed 48 placings of 6 pairs of endings, and has a work of separation of 3.25 J/m² for this one", "SiC(0001)B is made neutral by a partly filled outer plane, and ends, before relaxing and in 4 cells of its face, in Si, C₄ at 1.9 Å, Si₄ at 2.5 Å", "TbHg ends, before relaxing and in one cell of its face, in Tb, Hg at 1.1 Å, Tb at 2.1 Å", "the potential has no spin, and was given Y in place of Tb"], "other_endings": ["in the same DFT with SiC ending in another arrangement of the same planes, which ranks 0.02 J/m² behind: electron barrier 1.66 eV, hole barrier 1.26 eV, dipole −1.78 eV and work of separation 3.15 J/m², with a bare ionisation energy of 5.85 eV for SiC and Tb–C nearest across (its joined cell's furthest atom, of Si, moved 1.89 Å; less sure, for a field in a slab, states deep in a bare slab's gap, a rearranged joined cell and a rearranged bare slab)", "in the same DFT with SiC ending in C₃, Si₄ at 0.6 Å, C₄ at 2.5 Å, which ranks 0.72 J/m² behind: electron barrier 1.13 eV, hole barrier 1.79 eV, dipole −2.74 eV and work of separation 3.32 J/m², with a bare ionisation energy of 7.34 eV for SiC and Tb–C nearest across (its joined cell's furthest atom, of Hg, moved 0.22 Å; less sure, for a field in a slab and states deep in a bare slab's gap)", "another pair of endings ties with the first in this ranking, so its values could have come first"], "bonding": "shortest distance across 2.38 Å (Tb–C, the film's atom first); contacts within 1.17 times their covalent radii and 0.7 Å of both atoms' shortest: Tb–C 11.2 per nm² at 2.38–2.73 Å, Hg–Si 2.0 per nm² at 2.62–2.75 Å, Tb–Si 17.3 per nm² at 2.68–3.19 Å", "structure": {"cell_A": [[0.0, 10.65, 0.0], [-9.223, -5.325, 0.0], [0.0, 0.0, 48.0]], "symbols": "Si Si Si C C C C Si Si Si Si C C C C Si Si Si Si C C C C Si Si Si Si C C C C Si Si Si Si C C C C Si Si Si Si C C C C Si Si Si Si C C C C Si Si Si Si C C C C Si Si Si Si C C C C Si Si Si Si C C C C Si Si Si Si C C C C Si Si Si Si C C C C Si Si Si Si C C C C Si Si Si Si C C C C Si Si Si Si C C C C Si Si Si Si C C C C Si Si Si Si C C C C Si Si Si Si C C C C Si Si Si Si C C C C Si Si Si Si C C C C Si Si Si Si C C C C Si Si Si Si C C C C Si Si Si Si C C C C Si Si Si Si C C C C Si Si Si Si C C C C Si Si Si Si C C C C Si Si Si Si C C C C Si Hg Tb Hg Tb Hg Tb Hg Tb Hg Tb Hg Tb Hg Tb Hg Tb Hg Tb Hg Tb Hg Tb Hg Tb Hg Tb Hg Tb Hg Tb Hg Tb Hg Tb Hg Tb Hg Tb Hg Tb Hg Tb Hg Tb Hg Tb Hg Tb", "substrate_atoms": 216, "positions_from_the_learned_potential_A": [[-3.11, 3.52, 7.02], [-4.61, 0.93, 7.02], [-6.11, 3.52, 7.02], [-4.61, 4.4, 7.3], [-3.1, 1.78, 7.3], [-7.69, 4.43, 7.26], [-6.12, 1.79, 7.3], [-4.61, 4.44, 9.18], [-3.07, 1.77, 9.18], [-7.69, 4.44, 9.27], [-6.15, 1.77, 9.18], [-6.15, 0.0, 9.82], [-7.69, 2.66, 9.82], [-3.07, 0.0, 9.82], [-4.61, 2.66, 9.84], [-6.15, 0.0, 11.72], [-7.69, 2.66, 11.72], [-3.07, 0.0, 11.72], [-4.61, 2.66, 11.72], [-4.61, 4.44, 12.35], [-3.07, 1.77, 12.35], [-7.69, 4.44, 12.35], [-6.15, 1.77, 12.35], [-4.61, 4.44, 14.24], [-3.07, 1.77, 14.24], [-7.69, 4.44, 14.24], [-6.15, 1.77, 14.24], [-1.54, 0.89, 14.86], [-3.07, 3.55, 14.86], [-4.61, 0.89, 14.86], [-6.15, 3.55, 14.86], [-1.54, 0.89, 16.75], [-3.07, 3.55, 16.75], [-4.61, 0.89, 16.75], [-6.15, 3.55, 16.75], [-6.15, 0.0, 17.37], [-7.69, 2.66, 17.37], [-3.07, 0.0, 17.37], [-4.61, 2.66, 17.37], [-6.15, 0.0, 19.26], [-7.69, 2.66, 19.26], [-3.07, 0.0, 19.26], [-4.61, 2.66, 19.26], [-1.54, 0.89, 19.9], [-3.07, 3.55, 19.9], [-4.61, 0.89, 19.9], [-6.15, 3.55, 19.9], [-1.54, 0.89, 21.78], [-3.07, 3.55, 21.78], [-4.61, 0.89, 21.78], [-6.15, 3.55, 21.78], [-4.61, 4.44, 22.41], [-3.07, 1.77, 22.41], [-7.69, 4.44, 22.41], [-6.15, 1.77, 22.41], [-4.61, 4.44, 24.29], [-3.07, 1.78, 24.28], [-7.69, 4.43, 24.32], [-6.15, 1.78, 24.29], [-6.16, 0.0, 24.86], [-7.67, 2.65, 24.96], [-3.08, -0.01, 24.86], [-4.61, 2.66, 24.88], [-6.22, -0.01, 26.72], [-7.72, 2.62, 26.92], [-3.08, -0.01, 26.73], [-4.54, 2.65, 26.77], [-4.64, 4.41, 27.39], [-3.05, 1.74, 27.37], [-7.63, 4.4, 27.49], [-6.05, 1.73, 27.49], [-5.08, 0.67, 28.91], [-6.19, -1.8, 7.02], [-7.68, -4.4, 7.02], [-9.19, -1.8, 7.02], [-7.69, -0.92, 7.3], [-6.17, -3.54, 7.3], [-1.54, 4.43, 7.26], [-9.2, -3.54, 7.3], [-7.69, -0.88, 9.18], [-6.14, 7.09, 9.18], [-1.54, 4.44, 9.27], [-0.01, 1.77, 9.18], [-0.0, 0.0, 9.82], [-1.54, 2.66, 9.82], [-6.15, 5.33, 9.82], [-7.68, -2.66, 9.84], [0.0, 0.0, 11.72], [-1.54, 2.66, 11.72], [-6.15, 5.32, 11.72], [-7.69, -2.66, 11.72], [-7.69, -0.89, 12.35], [-6.15, 7.1, 12.35], [-1.54, 4.44, 12.35], [-0.0, 1.77, 12.35], [-7.69, -0.89, 14.24], [-6.15, 7.1, 14.24], [-1.54, 4.44, 14.24], [-0.0, 1.77, 14.24], [-4.61, 6.21, 14.86], [-6.15, -1.77, 14.86], [-7.69, -4.44, 14.86], [-0.0, 3.55, 14.86], [-4.61, 6.21, 16.75], [-6.15, -1.77, 16.75], [-7.69, -4.44, 16.75], [-0.0, 3.55, 16.75], [0.0, 0.0, 17.37], [-1.54, 2.66, 17.37], [-6.15, 5.32, 17.37], [-7.69, -2.66, 17.37], [0.0, 0.0, 19.26], [-1.54, 2.66, 19.26], [-6.15, 5.32, 19.26], [-7.69, -2.66, 19.26], [-4.61, 6.21, 19.9], [-6.15, -1.77, 19.9], [-7.69, -4.44, 19.9], [-0.0, 3.55, 19.9], [-4.61, 6.21, 21.78], [-6.15, -1.77, 21.78], [-7.69, -4.44, 21.78], [-0.0, 3.55, 21.78], [-7.69, -0.89, 22.41], [-6.15, 7.1, 22.41], [-1.54, 4.44, 22.41], [-0.0, 1.77, 22.41], [-7.7, -0.89, 24.27], [-6.15, -3.55, 24.29], [-1.55, 4.44, 24.29], [-0.01, 1.76, 24.29], [-9.22, 5.33, 24.96], [-1.53, 2.66, 24.9], [-6.15, 5.33, 24.9], [-7.7, -2.67, 24.87], [-9.18, 5.28, 26.91], [-1.56, 2.71, 26.81], [-6.15, 5.37, 26.8], [-7.69, -2.66, 26.76], [-7.68, -0.92, 27.36], [-6.16, -3.51, 27.38], [-1.53, 4.46, 27.38], [-0.03, 1.8, 27.47], [-9.02, -2.8, 29.23], [-0.04, 8.85, 7.02], [-1.54, 6.25, 7.02], [-3.04, 8.85, 7.02], [-1.54, 9.73, 7.3], [-0.02, 7.11, 7.3], [-4.61, -0.89, 7.26], [-3.05, 7.11, 7.3], [-1.54, -0.88, 9.18], [-9.22, 1.77, 9.18], [-4.61, -0.89, 9.27], [-3.08, 7.1, 9.18], [-3.08, 5.33, 9.82], [-4.61, 7.98, 9.82], [-9.22, 0.0, 9.82], [-1.54, 7.99, 9.84], [-3.07, 5.32, 11.72], [-4.61, -2.66, 11.72], [-0.0, 5.32, 11.72], [-1.54, 7.99, 11.72], [-1.54, 9.76, 12.35], [-0.0, 7.1, 12.35], [-4.61, -0.89, 12.35], [-3.07, 7.1, 12.35], [-1.54, 9.76, 14.24], [-0.0, 7.1, 14.24], [-4.61, -0.89, 14.24], [-3.07, 7.1, 14.24], [-7.69, 0.89, 14.86], [-0.0, 8.87, 14.86], [-1.54, 6.21, 14.86], [-3.07, -1.77, 14.86], [-7.69, 0.89, 16.75], [-0.0, 8.87, 16.75], [-1.54, 6.21, 16.75], [-3.07, -1.77, 16.75], [-3.07, 5.32, 17.37], [-4.61, -2.66, 17.37], [-0.0, 5.32, 17.37], [-1.54, 7.99, 17.37], [-3.07, 5.32, 19.26], [-4.61, -2.66, 19.26], [-0.0, 5.32, 19.26], [-1.54, 7.99, 19.26], [-7.69, 0.89, 19.9], [-0.0, 8.87, 19.9], [-1.54, 6.21, 19.9], [-3.07, -1.77, 19.9], [-7.69, 0.89, 21.78], [-0.0, 8.87, 21.78], [-1.54, 6.21, 21.78], [-3.07, -1.77, 21.78], [-1.54, 9.76, 22.41], [-0.0, 7.1, 22.41], [-4.61, -0.89, 22.41], [-3.07, 7.1, 22.41], [-1.52, 9.75, 24.31], [-0.0, 7.1, 24.32], [-4.61, -0.88, 24.27], [-3.07, 7.11, 24.31], [-3.08, 5.33, 24.91], [-4.61, -2.64, 24.92], [-9.22, -0.0, 24.87], [-1.54, 7.98, 24.96], [-3.11, 5.27, 26.83], [-4.63, -2.64, 26.83], [-9.19, -0.03, 26.75], [-1.52, 8.02, 26.92], [-1.56, -0.86, 27.45], [-0.03, 7.04, 27.47], [-4.67, -0.79, 27.44], [-3.1, 7.07, 27.49], [-3.74, 6.88, 29.27], [-4.55, 0.7, 40.98], [-3.01, 8.69, 40.07], [-6.09, -1.96, 39.21], [-4.56, 0.7, 38.02], [-3.02, 8.69, 36.97], [-6.09, -1.96, 35.96], [-4.55, 0.7, 34.9], [-3.01, 8.69, 33.88], [-6.08, -1.96, 32.73], [-4.58, 0.71, 31.73], [-3.01, 8.81, 30.86], [-6.22, -1.99, 29.31], [-4.55, 6.03, 40.98], [-3.01, 3.36, 40.07], [-6.09, 3.37, 39.21], [-4.56, 6.02, 38.02], [-3.02, 3.37, 36.97], [-6.09, 3.36, 35.96], [-4.55, 6.03, 34.9], [-3.04, 3.36, 33.85], [-6.11, 3.32, 32.72], [-4.53, 6.07, 31.75], [-3.05, 3.43, 30.81], [-6.03, 3.71, 29.16], [-9.16, -1.96, 40.98], [-7.62, 6.03, 40.07], [-1.48, 0.71, 39.21], [-9.17, -1.96, 38.02], [-7.63, 6.03, 36.97], [-1.48, 0.7, 35.96], [-9.17, -1.96, 34.9], [-7.61, 5.97, 33.84], [-1.46, 0.69, 32.77], [-9.16, -2.03, 31.79], [-7.73, 6.0, 30.78], [-1.94, 0.69, 29.26], [-9.16, 3.36, 40.98], [-7.62, 0.7, 40.07], [-1.48, 6.03, 39.21], [-9.17, 3.36, 38.02], [-7.63, 0.71, 36.97], [-1.48, 6.03, 35.96], [-9.17, 3.36, 34.9], [-7.64, 0.7, 33.83], [-1.49, 6.02, 32.77], [-9.19, 3.33, 31.7], [-7.49, 0.76, 30.77], [-1.08, 5.75, 29.29]], "relaxed_positions_A": [[-3.11, 3.52, 7.02], [-4.61, 0.93, 7.02], [-6.11, 3.52, 7.02], [-4.61, 4.4, 7.3], [-3.1, 1.78, 7.3], [-7.69, 4.43, 7.26], [-6.12, 1.79, 7.3], [-4.61, 4.44, 9.18], [-3.07, 1.77, 9.18], [-7.69, 4.44, 9.27], [-6.15, 1.77, 9.18], [-6.15, 0.0, 9.82], [-7.69, 2.66, 9.82], [-3.07, 0.0, 9.82], [-4.61, 2.66, 9.84], [-6.15, 0.0, 11.72], [-7.69, 2.66, 11.72], [-3.07, 0.0, 11.72], [-4.61, 2.66, 11.72], [-4.61, 4.44, 12.35], [-3.07, 1.77, 12.35], [-7.69, 4.44, 12.35], [-6.15, 1.77, 12.35], [-4.61, 4.44, 14.24], [-3.07, 1.77, 14.24], [-7.69, 4.44, 14.24], [-6.15, 1.77, 14.24], [-1.54, 0.89, 14.86], [-3.07, 3.55, 14.86], [-4.61, 0.89, 14.86], [-6.15, 3.55, 14.86], [-1.54, 0.89, 16.75], [-3.07, 3.55, 16.75], [-4.61, 0.89, 16.75], [-6.15, 3.55, 16.75], [-6.15, 0.0, 17.37], [-7.69, 2.66, 17.37], [-3.07, 0.0, 17.37], [-4.61, 2.66, 17.37], [-6.15, 0.0, 19.26], [-7.69, 2.66, 19.26], [-3.07, 0.0, 19.26], [-4.61, 2.66, 19.26], [-1.54, 0.89, 19.9], [-3.07, 3.55, 19.9], [-4.61, 0.89, 19.9], [-6.15, 3.55, 19.9], [-1.54, 0.89, 21.78], [-3.07, 3.55, 21.78], [-4.61, 0.89, 21.78], [-6.15, 3.55, 21.78], [-4.61, 4.44, 22.41], [-3.07, 1.77, 22.41], [-7.69, 4.44, 22.41], [-6.15, 1.77, 22.41], [-4.61, 4.45, 24.29], [-3.07, 1.77, 24.28], [-7.68, 4.44, 24.32], [-6.16, 1.78, 24.28], [-6.16, 0.01, 24.87], [-7.67, 2.65, 24.97], [-3.07, -0.01, 24.86], [-4.61, 2.66, 24.87], [-6.22, -0.01, 26.72], [-7.73, 2.63, 26.92], [-3.04, -0.06, 26.71], [-4.59, 2.71, 26.72], [-4.64, 4.42, 27.41], [-3.15, 1.68, 27.46], [-7.64, 4.42, 27.5], [-6.03, 1.75, 27.48], [-4.66, 0.85, 28.6], [-6.19, -1.8, 7.02], [-7.68, -4.4, 7.02], [-9.19, -1.8, 7.02], [-7.69, -0.92, 7.3], [-6.17, -3.54, 7.3], [-1.54, 4.43, 7.26], [-9.2, -3.54, 7.3], [-7.69, -0.88, 9.18], [-6.14, 7.09, 9.18], [-1.54, 4.44, 9.27], [-0.01, 1.77, 9.18], [-0.0, 0.0, 9.82], [-1.54, 2.66, 9.82], [-6.15, 5.33, 9.82], [-7.68, -2.66, 9.84], [0.0, 0.0, 11.72], [-1.54, 2.66, 11.72], [-6.15, 5.32, 11.72], [-7.69, -2.66, 11.72], [-7.69, -0.89, 12.35], [-6.15, 7.1, 12.35], [-1.54, 4.44, 12.35], [0.0, 1.77, 12.35], [-7.69, -0.89, 14.24], [-6.15, 7.1, 14.24], [-1.54, 4.44, 14.24], [0.0, 1.77, 14.24], [-4.61, 6.21, 14.86], [-6.15, -1.77, 14.86], [-7.69, -4.44, 14.86], [0.0, 3.55, 14.86], [-4.61, 6.21, 16.75], [-6.15, -1.77, 16.75], [-7.69, -4.44, 16.75], [0.0, 3.55, 16.75], [0.0, 0.0, 17.37], [-1.54, 2.66, 17.37], [-6.15, 5.32, 17.37], [-7.69, -2.66, 17.37], [0.0, 0.0, 19.26], [-1.54, 2.66, 19.26], [-6.15, 5.32, 19.26], [-7.69, -2.66, 19.26], [-4.61, 6.21, 19.9], [-6.15, -1.77, 19.9], [-7.69, -4.44, 19.9], [0.0, 3.55, 19.9], [-4.61, 6.21, 21.78], [-6.15, -1.77, 21.78], [-7.69, -4.44, 21.78], [0.0, 3.55, 21.78], [-7.69, -0.89, 22.41], [-6.15, 7.1, 22.41], [-1.54, 4.44, 22.41], [0.0, 1.77, 22.41], [-7.7, -0.89, 24.28], [-6.16, -3.55, 24.3], [-1.55, 4.43, 24.31], [-0.01, 1.76, 24.31], [-9.21, 5.33, 24.96], [-1.56, 2.65, 24.95], [-6.15, 5.33, 24.91], [-7.71, -2.67, 24.89], [-9.18, 5.27, 26.9], [-1.58, 2.7, 26.88], [-6.15, 5.38, 26.82], [-7.68, -2.65, 26.78], [-7.67, -0.9, 27.4], [-6.16, -3.5, 27.41], [-1.54, 4.45, 27.42], [-0.03, 1.8, 27.51], [-8.92, -2.74, 29.23], [-0.04, 8.85, 7.02], [-1.54, 6.25, 7.02], [-3.04, 8.85, 7.02], [-1.54, 9.73, 7.3], [-0.02, 7.11, 7.3], [-4.61, -0.89, 7.26], [-3.05, 7.11, 7.3], [-1.54, -0.88, 9.18], [-9.22, 1.77, 9.18], [-4.61, -0.89, 9.27], [-3.08, 7.1, 9.18], [-3.08, 5.33, 9.82], [-4.61, 7.98, 9.82], [-9.22, 0.0, 9.82], [-1.54, 7.99, 9.84], [-3.07, 5.32, 11.72], [-4.61, -2.66, 11.72], [0.0, 5.32, 11.72], [-1.54, 7.99, 11.72], [-1.54, 9.76, 12.35], [0.0, 7.1, 12.35], [-4.61, -0.89, 12.35], [-3.07, 7.1, 12.35], [-1.54, 9.76, 14.24], [0.0, 7.1, 14.24], [-4.61, -0.89, 14.24], [-3.07, 7.1, 14.24], [-7.69, 0.89, 14.86], [0.0, 8.87, 14.86], [-1.54, 6.21, 14.86], [-3.07, -1.77, 14.86], [-7.69, 0.89, 16.75], [0.0, 8.87, 16.75], [-1.54, 6.21, 16.75], [-3.07, -1.77, 16.75], [-3.07, 5.32, 17.37], [-4.61, -2.66, 17.37], [0.0, 5.32, 17.37], [-1.54, 7.99, 17.37], [-3.07, 5.32, 19.26], [-4.61, -2.66, 19.26], [0.0, 5.32, 19.26], [-1.54, 7.99, 19.26], [-7.69, 0.89, 19.9], [0.0, 8.87, 19.9], [-1.54, 6.21, 19.9], [-3.07, -1.77, 19.9], [-7.69, 0.89, 21.78], [0.0, 8.87, 21.78], [-1.54, 6.21, 21.78], [-3.07, -1.77, 21.78], [-1.54, 9.76, 22.41], [0.0, 7.1, 22.41], [-4.61, -0.89, 22.41], [-3.07, 7.1, 22.41], [-1.52, 9.75, 24.31], [-0.0, 7.1, 24.32], [-4.62, -0.88, 24.27], [-3.07, 7.11, 24.31], [-3.08, 5.33, 24.92], [-4.61, -2.64, 24.92], [-9.23, -0.01, 24.88], [-1.54, 7.98, 24.97], [-3.1, 5.28, 26.84], [-4.63, -2.65, 26.82], [-9.2, -0.03, 26.77], [-1.51, 8.0, 26.92], [-1.54, -0.87, 27.45], [-0.01, 7.04, 27.49], [-4.65, -0.79, 27.43], [-3.11, 7.08, 27.48], [-3.74, 6.87, 29.26], [-4.46, 0.7, 40.98], [-2.93, 8.69, 40.06], [-6.01, -1.96, 39.2], [-4.47, 0.7, 38.01], [-2.94, 8.69, 36.96], [-6.01, -1.96, 35.95], [-4.47, 0.7, 34.89], [-2.94, 8.68, 33.91], [-5.98, -1.93, 32.73], [-4.49, 0.72, 31.69], [-2.88, 8.77, 30.84], [-6.14, -1.89, 29.31], [-4.46, 6.02, 40.98], [-2.93, 3.36, 40.06], [-6.01, 3.37, 39.2], [-4.47, 6.02, 38.01], [-2.94, 3.37, 36.96], [-6.01, 3.36, 35.95], [-4.47, 6.02, 34.89], [-2.96, 3.38, 33.84], [-6.02, 3.28, 32.76], [-4.48, 6.07, 31.73], [-2.98, 3.44, 30.78], [-6.07, 3.69, 29.18], [-9.08, -1.96, 40.98], [-7.54, 6.02, 40.06], [-1.39, 0.7, 39.2], [-9.08, -1.97, 38.01], [-7.55, 6.03, 36.96], [-1.4, 0.7, 35.95], [-9.08, -1.96, 34.89], [-7.5, 6.01, 33.87], [-1.45, 0.67, 32.8], [-9.12, -2.06, 31.81], [-7.68, 6.01, 30.78], [-1.74, 0.66, 29.31], [-9.08, 3.36, 40.98], [-7.54, 0.7, 40.06], [-1.39, 6.03, 39.2], [-9.08, 3.36, 38.01], [-7.55, 0.7, 36.96], [-1.4, 6.02, 35.95], [-9.08, 3.36, 34.89], [-7.56, 0.71, 33.83], [-1.39, 6.01, 32.78], [-9.11, 3.37, 31.76], [-7.48, 0.77, 30.83], [-1.03, 5.74, 29.35]], "largest_force_eV_per_A": 0.077}, "notes_on_the_results": {"warnings": ["The slab of SiC carries a field, by which its levels are put 0.56 eV higher at the interface than in its middle. The values are less sure for that.", "Alone, the slab of SiC has states deep in its gap, as a face that isn't fully reconstructed does. Its bare levels, the dipole and the work may therefore be far from a real surface's, and so may the line-up where the crystals hardly bond.", "The joined cell has rearranged, moving an atom of Si in SiC by 1.9 Å, and another search could end elsewhere.", "Alone, the slab of SiC has rearranged, moving an atom of Si by 2.0 Å. Its bare levels are that slab's, and the work is measured against it.", "The comparison with measurements ranked the pairs of endings by their works of separation less the learned potential's costs of cutting their faces, and wasn't repeated with this ranking."]}, "run_times": ["structure search with the learned potential PET-MAD and D3 (264 atoms): 1,174 s on 16 vCPUs (AMD EPYC).", "r²SCAN+rVV10 potentials and edges of a bulk crystal in our DFT code (12 atoms): 10 s on 16 vCPUs (AMD EPYC).", "HSE06 band edges of a bulk crystal in our DFT code (12 atoms): 13 s on 16 vCPUs (Intel Xeon).", "r²SCAN+rVV10 relaxation of a slab in our DFT code, 7 runs (48 to 264 atoms): 103 to 688 s each on 16 vCPUs (AMD EPYC, Intel Xeon).", "r²SCAN+rVV10 single point of a slab in our DFT code, 3 runs (264 atoms): 305 to 484 s each on 60 vCPUs (AMD EPYC, Intel Xeon).", "r²SCAN+rVV10 single point of a slab in our DFT code, 4 runs (48 to 216 atoms): 66 to 199 s each on 16 vCPUs (AMD EPYC).", "r²SCAN+rVV10 single points of two or three slabs that differ in their far faces, for the ranking, in our DFT code, 2 runs (72 to 120 atoms): 95 to 205 s each on 16 vCPUs (Intel Xeon).", "HSE06 band edges of SiC, at listed points and over the zone, in our DFT code (12 atoms): 10 s on 16 vCPUs (AMD EPYC)."]}